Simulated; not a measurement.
{"formula": "CsAt2F", "space_group": "P4/mmm", "property": "effective masses", "method": {"name": "r²SCAN+rVV10 without spin–orbit coupling or phonons, as the bare bands' conductivity masses, averaged over each edge's carriers at 300 K", "program": "The DFT code and BoltzTraP2 26.3.1"}, "notes": ["A carrier's mass is the harmonic mean over directions.", "The distance to the next band is the least at one k-point, among the states within 0.1 eV of the edge.", "Spin–orbit coupling on its heavy atoms can change the masses markedly.", "The remaining notes are on the crystal's structure and ground state.", "Nearly all the compounds of At from which the hull is built are copies of like elements' compounds, so a missing competing phase is likelier than usual.", "Spin–orbit coupling, left out unless a result names it, is strong in At. In our r²SCAN tests it raised four astatides' formation energies by 0.2 eV per At atom, lowered KAtF₄'s by as much, and narrowed the astatides' gaps by up to 0.9 eV.", "The ground state's two gaps alone don't show whether spin–orbit coupling has inverted the bands.", "With spin–orbit coupling a gap in r²SCAN+rVV10 is usually too narrow, unless the bands are inverted, so it needn't be nearer the real one than the gap without."], "caution": "Some of these results are doubtful; see the notes after them.", "structure": {"cell": {"a": 4.387, "c": 8.178}, "sites": [["Cs", "1a", 0, 0, 0], ["At", "2h", 0.5, 0.5, 0.3217], ["F", "1c", 0.5, 0.5, 0]], "relaxed_in": "r²SCAN+rVV10", "starting_structure": "a guess, made by putting other elements into another crystal's structure, with its cell estimated from like compounds, by learned potentials and a fit to DFT's volumes"}, "values": {"electron_mass_mₑ": 0.31, "electron_masses_by_direction_mₑ": {"in the ab plane": 1.1, "along c": 0.13}, "electron_density_of_states_mass_mₑ": 0.5, "effective_density_of_conduction_states_at_300_K_per_cm3": 8.8e+18, "conduction_bottom_at": "Z", "distance_to_the_next_conduction_band_eV": 2.98, "hole_mass_mₑ": 1.0, "hole_masses_by_direction_mₑ": {"in the ab plane": 0.8, "along c": 2.3}, "hole_density_of_states_mass_mₑ": 2.6, "effective_density_of_valence_states_at_300_K_per_cm3": 1.1e+20, "valence_top_at": "R", "distance_to_the_next_valence_band_eV": 0.84}, "ground_state": {"method": "r²SCAN+rVV10", "program": "dft", "energy_above_hull_meV_per_atom": 30, "magnetic_order": "none"}, "notes_on_the_results": {"notes": ["With spin–orbit coupling the valence top is at Z, so the holes' masses may differ from these.", "The remaining notes are on the crystal's structure and ground state.", "At its size, the gap in r²SCAN+rVV10 is typically 20 to 40% too narrow, by our tests, and can be under half the real one."], "on_the_method": {"known_error": "Spin–orbit coupling takes much of this crystal's gap, so these masses can be far off, which our tests don't cover."}}, "run_times": {"this_property": ["r²SCAN+rVV10 single point with band energies, 4 runs (4 atoms, 64 k-points): from 14 s (bands at 50 k-points) to 34 s (bands at 248 k-points) on 4 vCPUs (Intel Xeon), summing to 1.7 min.", "r²SCAN+rVV10 single point with band energies, 2 runs (4 atoms, 64 k-points, bands at 320 k-points): 12 to 20 s each on 16 vCPUs (Intel Xeon).", "BoltzTraP2, band interpolation and Boltzmann transport (4 atoms, 3 bands, 677 irreducible k-points): 17 s on 4 vCPUs (AMD EPYC).", "Together these used 17 vCPU-minutes."]}}